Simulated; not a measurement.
{"property": "nucleation of a metal on a surface: a small cluster, flat against heaped", "metal": "Bi", "atoms": 3, "substrate": "bare RuO₂(110)", "series": ["Bi clusters on bare RuO₂(110), by the number of atoms", "Clusters of 3 atoms on bare RuO₂(110), by the metal", "Clusters of 3 Bi atoms, by the substrate"], "slab": "The slab was cut from the bulk crystal, with 3 trilayers. The lowest is held at the bulk's places. Its cell has 108 atoms. This slab's lowest state is magnetic in r²SCAN+rVV10, and more weakly so in RPBE, which wasn't checked against a measurement.", "method": "Plane-wave PAW DFT, with a dipole correction, a 3×3 k-mesh and 0.15 eV of Gaussian smearing, from which the energies are extrapolated to none. PBEsol (cutoff 510 eV) chose the structures. r²SCAN+rVV10 (570 eV) and RPBE (510 eV) relaxed those again wherever they give a value, with no wider search. All are on r²SCAN+rVV10's lattice. In the DFT code each final energy had a search for lower electronic states with collinear spins, which doesn't try every magnetic order. There is no spin–orbit, zero-point or thermal term, and no vibrations were calculated. The free atom is in each method's lowest state, which needn't be the real atom's.", "search": "The learned potentials PET-MAD-S v1.6.0 and PET-OMat-S v1.0.0 (with D3) and a third one relaxed 370 random, grown and altered starts, and any that split or came within 4.3 Å of its periodic image was dropped. PBEsol at 450 eV on a 2×2 k-mesh shifted off Γ began to relax 15 of their low structures, and went on with 5, of which 2 had the full settings. A potential also chose some of the relaxations' steps, but every structure here ends on DFT's own forces (at most 0.06 eV/Å, or 0.08 in the other relaxed methods).", "definitions": "A cluster is heaped if an atom sits on top of others, or stands over 1.2 Å above one and clearly further from the slab, so an upright one counts. Any other is called flat, and can be tilted, puckered or even three-dimensional. Either may be a saddle. One under which a bond of the slab has parted counts apart, as reacted. Reactions, alloying and defects weren't searched for. But for their difference, the energies are of the lower of flat and heaped, and a positive binding is a gain.", "known_errors": "This method missed our own marks against measurements. In r²SCAN+rVV10, dimers' binding on metals had a median error of 47% (0.09 eV; always guessing the measured median gives 34%), too strong in 6 of 14, with the right sign in 10 of 11 changes over 0.1 eV. Lone atoms' binding, nearly all on metals, had a median error of 26% (0.53 eV; always guessing the measured median gives 15%), too strong in 21 of 26, with the right sign in 48 of 62 changes over 0.1 eV. Whether the flat cluster of six is the lower gave the observed wetting in 50 of 59 pairs, and wrongly said 'wets' in 9 and 'does not wet' in 0, while guessing that metals alone are wetted gets 50. No nitride, silica or passivated face was among these. A search of twice the effort from another seed, on 25 random pairs of this sort, ended over 0.1 eV lower for 8 of 129 structures and as much higher for 1 (by at most 1.2 eV, or 11% of that one's binding against free atoms). It found 6 forms that the first hadn't, and missed 3. With a denser mesh (and a metal one layer thicker) or a wider sheet, the binding per atom of 12 clusters of four against free atoms moved by at most 0.09 eV (2%). Heaped less flat moved by at most 0.11 eV (10% of its mean size), but for one case whose new search missed the lowest heap, by 2.0 eV.", "doubts": ["Some of these results are doubtful; see the notes after them."], "energies_eV": {"heaped less flat, for the whole cluster (positive if flat is lower)": {"PBEsol": 1.22, "r²SCAN+rVV10": 1.09, "RPBE": 0.61}, "binding per atom, against lone adatoms": {"PBEsol": 0.49, "r²SCAN+rVV10": 0.41, "RPBE": 0.49}, "binding of the last atom, against a lone adatom": {"PBEsol": 0.56, "r²SCAN+rVV10": 0.34, "RPBE": 0.38}, "binding per atom, against free atoms": {"PBEsol": 3.22, "r²SCAN+rVV10": 2.87, "RPBE": 2.2}}, "agreement_on_the_sign": {"heaped less flat, for the whole cluster (positive if flat is lower)": "all 3 methods agree", "binding per atom, against lone adatoms": "all 3 methods agree"}, "structures_in_PBEsol": {"surface_cell_ang": [[11.25, 0.0], [-4.16, 10.45]], "flat": {"shape": "planar", "raised_atoms": 0, "distances_between_neighbours_ang": [3.1, 3.25, 3.25], "each_atom's_nearest_in_the_slab_ang": ["O 2.23, O 2.37, O 2.37", "O 2.17", "O 2.17"], "heights_over_the_clean_slab's_highest_atom_but_H_ang": [1.04, 1.43, 1.43], "largest_move_of_a_slab_atom_but_H_ang": 0.17, "bader_charge_e": 2.15, "atoms'_Hirshfeld_moments_muB": [0.0, 0.0, 0.0], "moment_of_the_cell_muB": 2.6, "work_function_eV": 4.13, "binding_within_the_cluster_lifted_off_and_frozen_eV": 4.81, "binding_of_that_frozen_cluster_to_the_slab_eV": 4.84, "distance_to_its_periodic_image_ang": 8.5, "atoms_from_its_middle_ang": ["Bi -1.06 -1.56 -0.26", "Bi 1.81 -0.09 0.13", "Bi -0.75 1.65 0.13"], "nearest_slab_atoms_ang": ["O 2.79 1.34 -1.18", "O 0.22 3.09 -1.18", "O -0.93 -1.37 -2.48", "O -0.71 -3.72 -1.18", "O -3.19 -2.04 -1.19", "Ru -2.05 -3.02 -2.51", "Ru -1.51 0.59 -2.43", "Ru 1.11 -1.18 -2.43", "O 0.48 0.70 -2.48", "O -2.14 2.46 -2.46", "O 3.08 -1.08 -2.46"]}, "heaped": {"shape": "planar", "raised_atoms": 1, "distances_between_neighbours_ang": [2.88, 2.88, 3.11], "each_atom's_nearest_in_the_slab_ang": ["O 2.25", "O 2.25", "O 3.96"], "heights_over_the_clean_slab's_highest_atom_but_H_ang": [1.4, 1.4, 3.64], "largest_move_of_a_slab_atom_but_H_ang": 0.18, "bader_charge_e": 1.06, "atoms'_Hirshfeld_moments_muB": [0.0, 0.0, 0.0], "moment_of_the_cell_muB": 4.9, "work_function_eV": 4.5, "binding_within_the_cluster_lifted_off_and_frozen_eV": 5.52, "binding_of_that_frozen_cluster_to_the_slab_eV": 2.91, "distance_to_its_periodic_image_ang": 8.9, "atoms_from_its_middle_ang": ["Bi -1.46 0.61 -0.75", "Bi 1.11 -1.13 -0.75", "Bi 0.35 0.52 1.49"], "nearest_slab_atoms_ang": ["O -0.43 2.14 -2.04", "O 2.15 0.39 -2.04", "Ru 0.46 -2.07 -3.39", "Ru -2.10 -0.34 -3.39", "O 2.44 -1.97 -3.37", "O -2.74 1.54 -3.37", "O -0.13 -0.19 -3.45"]}}, "lone_adatom": {"binding_against_the_free_atom_eV": {"PBEsol": 2.73, "r²SCAN+rVV10": 2.45, "RPBE": 1.7}, "in_PBEsol": {"each_atom's_nearest_in_the_slab_ang": ["O 2.13, O 2.25"], "heights_over_the_clean_slab's_highest_atom_but_H_ang": [1.01], "largest_move_of_a_slab_atom_but_H_ang": 0.27, "bader_charge_e": 1.07, "atoms'_Hirshfeld_moments_muB": [0.0], "moment_of_the_cell_muB": 5.1, "work_function_eV": 4.62}}, "free_atom's_unpaired_electrons": {"PBEsol": 3.0, "r²SCAN+rVV10": 3.0, "RPBE": 3.0}, "clean_slab_in_PBEsol": {"work_function_eV": 5.39}, "other_runs": "Those of the lone adatom, the clean slab and the other references are in this pair's record of two atoms, and each smaller cluster's in its own.", "notes_on_the_results": {"doubts": ["Under the flat cluster of 2, the slab's own moment changed by -5 μB in PBEsol.", "The clean slab is magnetic in PBEsol, r²SCAN+rVV10 and RPBE, which may be an artefact, and the energies there include whatever of that magnetism the metal quenches."]}, "run_times": ["relaxations with a learned potential, and not DFT, 4 runs (111 atoms): 1 to 18 s each on one shared H100.", "search for a cluster's structures on the learned potential PET-MAD-S v1.6.0 (111 atoms): 754 s on 8 vCPUs (AMD EPYC).", "search for a cluster's structures on the learned potential PET-OMat-S v1.0.0 (111 atoms): 457 s on 8 vCPUs (Intel Xeon).", "PBEsol points of a first look at a cluster, in the DFT code, 6 runs (111 atoms): 14 to 17 s each on one H100.", "PBEsol points of a first look at a cluster (first steps chosen on PET-MAD-S v1.6.0, corrected to them), in the DFT code, 5 runs (111 atoms): 24 to 31 s each on one H100.", "PBEsol points of a first look at a cluster (first steps chosen on PET-OMat-S v1.0.0, corrected to them), in the DFT code, 4 runs (111 atoms): 22 to 34 s each on one H100.", "PBEsol points that relax a cluster (first steps chosen on PET-MAD-S v1.6.0, corrected to them), in the DFT code, 2 runs (111 atoms): 27 to 33 s each on one H100.", "PBEsol points that relax a cluster, in the DFT code (111 atoms): 27 s on one H100.", "PBEsol points that relax a cluster, with the search for lower states (first steps chosen on PET-MAD-S v1.6.0, corrected to them), in the DFT code, 2 runs (111 atoms): 47 to 62 s each on one H100.", "r²SCAN+rVV10 points that relax a cluster, with the search for lower states (first steps chosen on PET-MAD-S v1.6.0, corrected to them), in the DFT code, 2 runs (111 atoms): 68 to 88 s each on one H100.", "RPBE points that relax a cluster, with the search for lower states (first steps chosen on PET-MAD-S v1.6.0, corrected to them), in the DFT code, 2 runs (111 atoms): 63 to 90 s each on one H100.", "PBEsol single points of a cluster lifted off its slab, with the search for lower states, in the DFT code, 2 runs (3 atoms): 8 to 9 s each on one H100."]}